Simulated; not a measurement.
{"series": "Adsorption of oxidants on fluorinated bixbyite In₂O₃(111), with 3.4 bridging F per nm²", "what_changes": "the oxidant", "about": "These values are gathered from the members' own records, and the series may have further members that aren't given here. A pair of members is compared in the methods that have both. The methods disagree on it if two put it in opposite orders, each by more than any stated margin, and it's otherwise too close to tell if one is within that margin. Signs are counted likewise. A percentage is null where the mean size is within the margin. Agreement between methods doesn't show that they're right.", "quantities": [{"quantity": "adsorption energy, in eV", "methods_and_checks": ["Plane-wave PAW DFT, with one adsorbate in a periodic slab's cell. A learned potential proposed the poses, r²SCAN+rVV10 relaxed the best, and the other functionals took its lowest structure, which they relaxed again on metals and left as it was elsewhere, so another form may be lower in them. Each value is for the lowest structure found in which the adsorbate stays whole, counted from the clean slab and the free adsorbate, and is negative for binding. A member that reacted in every start, or in effect in its lowest structure, is missing. Reactions weren't searched for and no barrier was calculated, so a member with no remark on a lower product may be only metastable too. Members can also differ in their cell, as each one's coverage shows, and unlike surfaces in their slab's thickness and in how fully they're ended."], "members": [{"member": "H2O", "note": "0.6 per nm²; O bonded to the surface's In at 2.25 Å, hydrogen-bonded; its class is unchecked against measurements", "r²SCAN+rVV10": -1.23, "rev-vdW-DF2": -1.05, "RPBE-D3": -0.88, "HSE06-D3": -1.15, "ωB97M-V": -1.16}, {"member": "H2O2", "note": "0.6 per nm²; O bonded to the surface's In at 2.26 Å, hydrogen-bonded; its class is unchecked against measurements", "r²SCAN+rVV10": -1.37, "rev-vdW-DF2": -1.16, "RPBE-D3": -0.97, "HSE06-D3": -1.27, "ωB97M-V": -1.27}, {"member": "O2", "note": "0.6 per nm²; no bond to the surface; its class is unchecked against measurements", "r²SCAN+rVV10": -0.25, "rev-vdW-DF2": -0.16, "RPBE-D3": -0.14, "HSE06-D3": -0.16, "ωB97M-V": -0.22}, {"member": "O3", "note": "0.6 per nm²; O bonded to the surface's In at 2.36 Å; its class is unchecked against measurements", "r²SCAN+rVV10": -0.82, "rev-vdW-DF2": -0.63, "RPBE-D3": -0.43, "HSE06-D3": -0.42, "ωB97M-V": -0.47}, {"member": "N2O", "note": "0.6 per nm²; O partly bonded to the surface's In at 2.54 Å; its class is unchecked against measurements", "r²SCAN+rVV10": -0.46, "rev-vdW-DF2": -0.32, "RPBE-D3": -0.25, "HSE06-D3": -0.42, "ωB97M-V": -0.5}, {"member": "CO2", "note": "0.6 per nm²; C bonded to the surface's O at 1.38 Å, with 1 In–F bond of the slab opened; its class is unchecked against measurements", "r²SCAN+rVV10": -0.54, "rev-vdW-DF2": -0.15, "RPBE-D3": 0.22, "HSE06-D3": -0.51, "ωB97M-V": -0.54}], "agreement": {"margin": 0.05, "all methods": {"on_each_member's_sign": {"agree": 5, "disagree": 1}, "on_each_pair's_order": {"agree": 11, "disagree": 3, "too_close_to_tell": 1}}, "rev-vdW-DF2 against r²SCAN+rVV10": {"on_each_member's_sign": {"agree": 6, "disagree": 0}, "on_each_pair's_order": {"agree": 13, "disagree": 1, "too_close_to_tell": 1}, "mean_difference": 0.2, "mean_absolute_difference_as_percent_of_the_mean_size": 25.7, "mean_absolute_difference_in_changes_between_members_as_percent_of_their_mean_size": 21.0}, "RPBE-D3 against r²SCAN+rVV10": {"on_each_member's_sign": {"agree": 5, "disagree": 1}, "on_each_pair's_order": {"agree": 13, "disagree": 2}, "mean_difference": 0.37, "mean_absolute_difference_as_percent_of_the_mean_size": 47.5, "mean_absolute_difference_in_changes_between_members_as_percent_of_their_mean_size": 47.1}, "HSE06-D3 against r²SCAN+rVV10": {"on_each_member's_sign": {"agree": 6, "disagree": 0}, "on_each_pair's_order": {"agree": 13, "disagree": 1, "too_close_to_tell": 1}, "mean_difference": 0.123, "mean_absolute_difference_as_percent_of_the_mean_size": 15.8, "mean_absolute_difference_in_changes_between_members_as_percent_of_their_mean_size": 24.9}, "ωB97M-V against r²SCAN+rVV10": {"on_each_member's_sign": {"agree": 6, "disagree": 0}, "on_each_pair's_order": {"agree": 12, "disagree": 1, "too_close_to_tell": 2}, "mean_difference": 0.085, "mean_absolute_difference_as_percent_of_the_mean_size": 12.6, "mean_absolute_difference_in_changes_between_members_as_percent_of_their_mean_size": 28.0}}}]}